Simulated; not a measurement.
{"formula": "Eu2TiF8", "space_group": "C2/m", "property": "orbital make-up of the electronic states", "method": {"name": "r²SCAN, with Löwdin's projections of the states", "program": "our DFT code", "known_error": "In our tests on 61 crystals, our DFT code and VASP agreed within 0.05 eV on a centre and 1 point on a share nine times in ten, but another choice of orbitals often changes a share by 10 to 60% of itself, and typically moves a centre by 0.1 eV, or by 0.3 for an early metal's d and 0.7 for a metal's p."}, "notes": ["Our DFT code projects the states on free atoms' orbitals, made orthogonal by Löwdin's method, and our own script averages over energy, so counts and shares are approximate.", "A shell's centre is the mean energy of the middle 80% of its filled states, over all its element's atoms, and its marks are the means around their 10% and 90% points. Its count includes its share of the bonds, so a formally empty shell has one too.", "What a shell has below the lowest energy that is counted, as in the 2s bands of N, O and F, is left out, so its count can be short.", "Energies are from the Fermi level, and states are counted down to −12 eV. A shell may have gaps between its marks, so its centre is a mean and needn't be a level. Weight in a distant band can pull a mark far out, and the centre too.", "Densities of states are of both spins, and are converged to about 5%, except beside narrow peaks and in dips. Those at the Fermi level are averaged over about 0.1 eV, so beside a steep edge they take in its tail.", "The rest of the states lies in shells that aren't named, such as most elements' outer s, or in no orbital, as between the atoms. Most metals' empty p shells aren't projected on, so their neighbours' counts and shares take in part of that weight.", "The d shell of Eu is wide enough to take in part of the neighbours' states, so its weight in the filled states and at the Fermi level can be too high.", "These states are calculated without spin–orbit coupling, which would split Eu 4f.", "The remaining notes are on the crystal's structure and ground state.", "r²SCAN can make the volume of a compound of divalent Eu 5% too small.", "r²SCAN can give a metal moments that are too large, or that the real one lacks, and can choose the wrong order."], "caution": "The crystal's structure or ground state is in some doubt; see the notes after the results.", "structure": {"cell": {"a": 9.879, "b": 7.436, "c": 4.658, "beta": 109.84}, "sites": [["Eu", "4i", 0.3313, 0, 0.6314], ["Ti", "2a", 0, 0, 0], ["F", "4i", 0.1196, 0, 0.7642], ["F", "4i", 0.4118, 0, 0.1915], ["F", "8j", 0.1335, 0.1828, 0.2627]], "relaxed_in": "r²SCAN", "starting_structure": "a guess, made by putting other elements into another crystal's structure, and relaxing or resizing it with learned potentials"}, "values": {"filled_shells": {"Eu 5d": {"electrons_per_atom": 0.7, "centre_eV": -6.73, "lower_mark_eV": -7.8, "upper_mark_eV": -5.6}, "Eu 4f": {"electrons_per_atom": 6.6, "centre_eV": -0.56, "lower_mark_eV": -0.8, "upper_mark_eV": -0.3}, "Ti 3d": {"electrons_per_atom": 1.9, "centre_eV": -4.88, "lower_mark_eV": -7.9, "upper_mark_eV": -0.1}, "F 2p": {"electrons_per_atom": 5.5, "centre_eV": -6.3, "lower_mark_eV": -7.6, "upper_mark_eV": -5.3}}, "states_at_the_fermi_level_per_eV_per_atom": 0.9, "mean_states_per_eV_per_atom_in_ranges_from_the_fermi_level": {"−1.5 to 0 eV": 0.85, "−0.3 to 0 eV": 0.6, "0 to 0.3 eV": 0.31, "0 to 1.5 eV": 0.19}, "shares_at_the_fermi_level_percent": {"Eu 4f": 82, "Ti 3d": 14, "F 2p": 3, "the rest": 1}, "states_at_the_fermi_level_per_eV_per_atom_of_its_element": {"Eu 5d": 0.02, "Eu 4f": 4.1, "Ti 3d": 1.36, "F 2p": 0.035}}, "ground_state": {"method": "r²SCAN", "program": "our DFT code", "energy_above_hull_meV_per_atom": 0, "magnetic_order": "ferromagnetic", "kind_of_order_is_decided_in_this_method": false}, "notes_on_the_results": {"notes": ["Within 1.5 eV of the Fermi level the density of states, per eV and atom and averaged over about 0.1 eV, is highest (2.70) at −0.45 eV. It stays above half of that from −0.53 to −0.33 eV. Unaveraged, it is under 0.002, as in a gap or a very light band, from about −5.02 to −0.82 eV.", "The remaining notes are on the crystal's structure and ground state.", "The magnetic order is undecided, since the lowest states are too close to rank with confidence.", "The ground state's Fermi level lies less than 0.1 eV below a gap of about 0.8 eV, with 1 hole between them for every 11 atoms. r²SCAN puts europium's filled 4f states too high, which often closes a gap, and then makes its magnetic order unreliable. In that functional the crystal's electrons nearly fill whole bands, so the real one may well be a semiconductor."]}, "run_times": {"this_property": ["Our DFT code, r²SCAN single point with density of states (11 atoms, 288 k-points, 2,160-point k-mesh for the density of states, spin-polarised): 66 s on 16 vCPUs (AMD EPYC)."]}}